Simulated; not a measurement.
{"series": "Local modes of As_Ga–H_i in zinc-blende GaAs, by charge", "what_changes": "the charge", "about": "These values are gathered from the members' own records, and the series may have further members that aren't given here. A pair of members is compared in the methods that have both. The methods disagree on it if two put it in opposite orders, each by more than any stated margin, and it's otherwise too close to tell if one is within that margin. Signs are counted likewise. A percentage is null where the mean size is within the margin. Agreement between methods doesn't show that they're right.", "quantities": [{"quantity": "the harmonic wavenumber of the highest local vibrational mode of the defect's light atoms and their neighbours, in cm⁻¹", "methods_and_checks": ["Plane-wave PAW DFT in VASP, by finite displacements, in cells of 64 to 224 sites. Each method relaxes the defect itself, on one fixed lattice. A mode counts as local only outside the host's phonon bands, so a defect with none may still vibrate faster than one whose mode lies in a gap between them. Another method's value is for the mode that is highest in r²SCAN, though it may not be that method's own highest. It's r²SCAN's value times their ratio, which may be from a smaller cell or fewer k-points. A small v is a vacancy. For modes of H, r²SCAN passed a check against 43 measured lines, mostly stretches, in Si, Ge, III–V and II–VI compounds and oxides. Taking the anharmonic fundamental where one is given, it was 3.3% off on average and 12% at worst, and its changes between defects in one host were 15% off, with the right sign in all 61 that were over 3%. Ten of those stretches have only a harmonic value, which was 5% too high on average. With the same anharmonic shifts, HSE06 was about 4% off (mostly too high), PBEsol 6% (mostly too low) and RPBE 3%."], "members": [{"member": "-1", "note": "In r²SCAN it lies 556% above the host's phonon bands. The light atom with the largest share is H (99%), which is nearest to As at 1.57 Å.", "r²SCAN": 1870.0, "HSE06": 1864.0, "PBEsol": 1693.0, "RPBE": 1734.0}, {"member": "+1", "note": "In r²SCAN it lies 638% above the host's phonon bands. The light atom with the largest share is H (99%), which is nearest to As at 1.53 Å.", "r²SCAN": 2106.0, "HSE06": 2102.0, "PBEsol": 1914.0, "RPBE": 1957.0}], "agreement": {"margin": 10.0, "all methods": {"on_each_member's_sign": {"agree": 2, "disagree": 0}, "on_each_pair's_order": {"agree": 1, "disagree": 0}}, "HSE06 against r²SCAN": {"on_each_member's_sign": {"agree": 2, "disagree": 0}, "on_each_pair's_order": {"agree": 1, "disagree": 0}, "mean_difference": -5.0, "mean_absolute_difference_as_percent_of_the_mean_size": 0.3, "mean_absolute_difference_in_changes_between_members_as_percent_of_their_mean_size": 0.8}, "PBEsol against r²SCAN": {"on_each_member's_sign": {"agree": 2, "disagree": 0}, "on_each_pair's_order": {"agree": 1, "disagree": 0}, "mean_difference": -184.0, "mean_absolute_difference_as_percent_of_the_mean_size": 9.3, "mean_absolute_difference_in_changes_between_members_as_percent_of_their_mean_size": 6.4}, "RPBE against r²SCAN": {"on_each_member's_sign": {"agree": 2, "disagree": 0}, "on_each_pair's_order": {"agree": 1, "disagree": 0}, "mean_difference": -142.0, "mean_absolute_difference_as_percent_of_the_mean_size": 7.2, "mean_absolute_difference_in_changes_between_members_as_percent_of_their_mean_size": 5.5}}}]}